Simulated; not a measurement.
{"material": "Pmn2₁ Cu₂HgSiSe₄(010) on C2/c MgGeO₃(11-1)", "family": "junctions of semiconductors and insulators", "design": {"substrate": "MgGeO3", "film": "Cu2HgSiSe4", "fit": 1}, "method": "One abrupt interface between two stoichiometric slabs in vacuum, at 0 K, with the film strained to the substrate. Indices are on the axes of each space group's standard setting. Each crystal was relaxed beforehand in r²SCAN+rVV10 in VASP. The learned potential PET-MAD ranked its faces and endings, and with D3 chose the arrangement, and but for magnetic metals and some other magnets set the film's thinning and inner displacements and each slab's far face, which DFT holds as they are. r²SCAN+rVV10 in our DFT code (PAW, 480 eV, dipole correction) relaxed up to 6 Å on each side of the interface, and the same atoms of each slab alone, for up to three pairs of endings. The values are those of the pair with the highest work of separation less the cost of its two cuts, which is the potential's less what the bare slabs gain in DFT. Band edges are those of the unstrained bulk crystals in HSE06, plus any spin–orbit shift from r²SCAN in VASP, lined up by the atoms' potentials in each slab's middle, and followed to the interface along any field there.", "check_against_measurements": {"summary": "The valence offsets were compared with published measurements on 103 pairs, whatever face was measured, and the conduction offsets on 40, many of them derived from measured gaps. They were 0.91 and 0.93 eV off (root mean square). Half of the valence offsets were within 0.38 eV, but 19 missed by over 1 eV, and the worst by 3.9 eV. Sorted afterwards, those with a face that is said to be made neutral by a partly filled plane, or with a warning of a field, did no better than predicting no change, and those with a gap of over 6 eV were about 1.2 eV off. The work and the dipole are unchecked. About a fifth of the library was added after this comparison: most of its magnets, ordered alloys and semimetals, every crystal of over 24 atoms, and those with Pr, Nd or a noble gas.", "properties": {"valence offset": {"bar": "missed, with a mean error in a change of 0.92 eV, against a bar of 0.35 and 1.76 for predicting no change", "least_change_taken_as_resolved": "0.95 eV"}, "conduction offset": {"bar": "missed, with a mean error in a change of 0.70 eV, against a bar of 0.35 and 1.42 for predicting no change", "least_change_taken_as_resolved": "0.95 eV"}}}, "warnings": ["Spin–orbit coupling may close or invert Cu₂HgSiSe₄'s gap, which these edges don't allow for, so they may be out by a few tenths of an eV.", "Nothing tests how far the two crystals would react in time, or whether this interface could be grown. Other faces, endings or oxygen contents can give very different values."], "caution": "Some of these results are doubtful; see the notes after them.", "substrate": {"formula": "MgGeO3", "space_group": "C2/c", "lattice_lengths_A": [9.559, 8.865, 5.145], "face": "(11-1)", "cells_in_the_ending": 1, "outer_planes_before_relaxing": "GeO, MgO at 0.7 Å, GeO₂ at 1.3 Å, O₂ at 1.9 Å (the cut goes through a plane of Ge₂O₂, and leaves it partly filled, with GeO)", "on_the_relaxed_bare_face": "each element's outermost atom lies at a depth of 0.0 Å for O, 0.5 Å for Mg and 0.7 Å for Ge", "hse06_gap_eV": 4.59, "r2scan_rvv10_gap_without_spin_orbit_coupling_eV": 3.4, "spin_orbit_coupling_included": true, "bare_ionisation_energy_eV": 8.29, "bare_electron_affinity_eV": 3.7}, "film": {"formula": "Cu2HgSiSe4", "space_group": "Pmn2_1", "lattice_lengths_A": [8.003, 6.772, 6.574], "face": "(010)", "cells_in_the_ending": 1, "outer_planes_before_relaxing": "Cu₂Se₂, SiSe at 1.0 Å, HgSe at 1.3 Å", "on_the_relaxed_bare_face": "each element's outermost atom lies at a depth of 0.0 Å for Se, 0.9 Å for Cu, 1.2 Å for Si and 1.4 Å for Hg", "note": "The lattice lengths are the unstrained crystal's, and the bare levels the strained film's.", "hse06_gap_eV": 1.04, "r2scan_rvv10_gap_without_spin_orbit_coupling_eV": 0.31, "spin_orbit_coupling_included": true, "bare_ionisation_energy_eV": 5.52, "bare_electron_affinity_eV": 4.48}, "fit": "1 cell of Cu₂HgSiSe₄(010) on 1 of MgGeO₃(11-1), with [001] along [1-10], in 50.5 Å² and 164 atoms; the film is strained by −0.3% and −3.7% in the plane and +2.3% along its normal", "values": {"valence_offset_eV": 3.17, "conduction_offset_eV": -0.37, "work_of_separation_J_per_m2": 0.57, "shortest_distance_across_A": 2.17, "interface_dipole_eV": 0.41, "alignment": "straddling (type I), with the lower conduction edge in Cu₂HgSiSe₄ and the higher valence edge in Cu₂HgSiSe₄"}, "standard_errors": {}, "definitions": {"valence_offset_eV": "The film's valence edge less the substrate's.", "conduction_offset_eV": "The film's conduction edge less the substrate's.", "work_of_separation_J_per_m2": "The energy to part the interface into two relaxed slabs, with the film still strained.", "shortest_distance_across_A": "The shortest distance between an atom of the substrate and one of the film.", "interface_dipole_eV": "How far joining raises the film's levels against the substrate's, from where a common vacuum level puts them."}, "search": ["the learned potential PET-MAD, with D3's dispersion, relaxed 32 placings, and has a work of separation of 0.57 J/m² for this one", "MgGeO₃ ends, before relaxing and in one cell of its face, in GeO, MgO at 0.7 Å, GeO₂ at 1.3 Å, O₂ at 1.9 Å (the cut goes through a plane of Ge₂O₂, and leaves it partly filled, with GeO)", "Cu₂HgSiSe₄ ends, before relaxing and in one cell of its face, in Cu₂Se₂, SiSe at 1.0 Å, HgSe at 1.3 Å"], "other_endings": [], "bonding": "shortest distance across 2.17 Å (Cu–O, the film's atom first); contacts within 1.17 times their covalent radii and 0.7 Å of both atoms' shortest: Cu–O 4.0 per nm² at 2.17–2.20 Å, Se–Mg 2.0 per nm² at 2.72 Å", "structure": {"cell_A": [[6.518, 0.0, 0.0], [0.194, 7.746, 0.0], [0.0, 0.0, 61.44]], "symbols": "O Ge O Mg O O Ge O O Mg Mg O O Ge O O Mg O O Ge Ge O O Mg O O Ge O O Mg Mg O O Ge O O Mg O O Ge Ge O O Mg O O Ge O O Mg Mg O O Ge O O Mg O O Ge Ge O O Mg O O Ge O O Mg Mg O O Ge O O Mg O O Ge Ge O O Mg O O Ge O O Mg Mg O O Ge O O Mg O Ge O Se Se Cu Cu Se Si Hg Se Se Hg Si Se Cu Cu Se Se Se Se Cu Cu Se Si Hg Se Se Hg Si Se Cu Cu Se Se Se Se Cu Cu Se Si Hg Se Se Hg Si Se Cu Cu Se Se Se Se Cu Cu Se Si Hg Se Se Hg Si Se Cu Cu Se Se", "substrate_atoms": 100, "positions_from_the_learned_potential_A": [[1.68, 5.55, 6.79], [1.19, 3.92, 7.51], [2.55, 3.04, 6.94], [4.29, 3.78, 7.29], [6.07, 4.42, 7.34], [3.2, 0.27, 7.34], [2.7, 6.55, 7.76], [0.54, 2.02, 8.2], [3.96, 5.46, 8.31], [5.9, 6.15, 8.49], [2.56, 1.68, 8.46], [4.33, 2.67, 8.95], [1.45, 6.85, 9.08], [5.74, 1.67, 9.28], [5.25, 0.05, 9.53], [1.73, 4.05, 9.43], [3.77, 4.41, 10.02], [5.75, 5.1, 10.27], [2.49, 1.11, 10.57], [0.5, 4.01, 10.69], [1.96, 7.21, 10.74], [6.37, 2.36, 10.88], [3.24, 6.09, 11.13], [5.23, 6.8, 11.33], [0.62, 7.35, 11.78], [3.63, 3.45, 11.74], [3.27, 1.82, 12.02], [1.03, 4.45, 12.35], [4.48, 0.65, 12.49], [6.46, 1.31, 12.73], [3.06, 4.98, 12.9], [5.03, 5.64, 13.13], [1.97, 1.84, 13.28], [6.24, 4.48, 13.6], [5.79, 2.84, 13.85], [2.57, 6.67, 13.89], [4.47, 7.27, 14.26], [6.27, 0.19, 14.49], [3.16, 3.95, 14.8], [1.21, 6.83, 14.91], [2.46, 2.29, 14.96], [0.51, 5.17, 15.07], [3.74, 1.18, 15.38], [5.72, 1.84, 15.61], [1.1, 2.45, 15.98], [4.4, 6.27, 16.02], [3.96, 4.64, 16.27], [1.71, 7.28, 16.59], [5.17, 3.48, 16.74], [0.62, 4.13, 16.97], [3.55, 0.06, 17.14], [5.52, 0.72, 17.38], [2.65, 4.66, 17.52], [0.41, 7.3, 17.85], [6.48, 5.67, 18.09], [3.06, 1.75, 18.13], [4.96, 2.35, 18.51], [0.43, 3.02, 18.74], [3.85, 6.77, 19.04], [1.71, 1.91, 19.16], [3.15, 5.11, 19.2], [1.0, 0.25, 19.32], [4.42, 4.0, 19.62], [6.41, 4.67, 19.85], [1.79, 5.27, 20.23], [4.89, 1.35, 20.27], [4.64, 7.46, 20.52], [2.2, 2.36, 20.84], [5.85, 6.3, 20.98], [1.31, 6.96, 21.22], [4.23, 2.89, 21.39], [6.21, 3.54, 21.63], [3.33, 7.49, 21.77], [0.92, 2.41, 22.09], [0.57, 0.77, 22.39], [3.76, 4.59, 22.35], [5.66, 5.16, 22.77], [1.13, 5.87, 23.01], [4.32, 1.83, 23.24], [2.42, 4.76, 23.39], [3.67, 0.19, 23.41], [1.69, 3.12, 23.56], [5.13, 6.84, 23.84], [0.57, 7.56, 24.1], [2.42, 0.17, 24.68], [5.46, 4.14, 24.58], [4.96, 2.52, 24.83], [2.92, 5.13, 25.07], [6.37, 1.54, 25.2], [1.6, 2.55, 25.61], [5.02, 5.77, 25.62], [0.41, 6.54, 25.82], [3.61, 2.18, 25.88], [1.64, 5.42, 26.34], [1.01, 3.93, 26.78], [4.77, 7.48, 26.65], [6.35, 0.49, 26.93], [1.68, 1.22, 27.24], [2.99, 0.32, 26.51], [2.59, 6.46, 27.37], [2.0, 5.8, 54.65], [1.84, 1.59, 54.63], [6.41, 5.65, 53.69], [6.24, 1.7, 53.7], [5.08, 7.56, 53.85], [2.81, 7.56, 53.45], [2.59, 3.67, 53.19], [5.31, 3.71, 53.02], [2.27, 7.56, 51.21], [6.12, 7.53, 51.3], [6.01, 3.68, 50.85], [1.77, 3.69, 50.68], [2.84, 5.66, 49.89], [2.76, 1.7, 49.89], [5.2, 5.47, 49.73], [5.13, 1.91, 49.75], [1.97, 5.79, 47.64], [1.85, 1.59, 47.65], [6.12, 5.58, 47.49], [6.0, 1.78, 47.5], [5.13, 7.57, 46.67], [2.84, 7.55, 46.48], [2.79, 3.66, 46.24], [5.43, 3.7, 46.2], [2.26, 7.57, 44.26], [6.14, 7.53, 44.22], [6.0, 3.68, 43.98], [1.77, 3.69, 43.79], [2.84, 5.66, 42.96], [2.76, 1.7, 42.96], [5.2, 5.47, 42.8], [5.13, 1.91, 42.82], [1.97, 5.79, 40.71], [1.85, 1.59, 40.72], [6.12, 5.58, 40.56], [6.0, 1.78, 40.57], [5.13, 7.57, 39.74], [2.84, 7.55, 39.55], [2.79, 3.66, 39.31], [5.43, 3.7, 39.27], [2.26, 7.57, 37.33], [6.14, 7.53, 37.29], [6.0, 3.68, 37.05], [1.77, 3.69, 36.86], [2.84, 5.66, 36.03], [2.76, 1.7, 36.03], [5.2, 5.47, 35.87], [5.13, 1.91, 35.89], [1.97, 5.79, 33.78], [1.85, 1.59, 33.79], [6.12, 5.53, 33.62], [6.0, 1.8, 33.63], [5.11, 7.56, 32.85], [2.83, 7.56, 32.63], [2.76, 3.65, 32.3], [5.42, 3.68, 32.29], [2.18, 7.64, 30.46], [6.02, 7.39, 30.41], [6.04, 3.63, 30.06], [1.81, 3.73, 29.87], [2.98, 5.74, 29.33], [2.71, 1.73, 29.02], [5.25, 5.38, 28.86], [5.12, 1.83, 28.98]], "relaxed_positions_A": [[1.68, 5.55, 6.79], [1.19, 3.92, 7.51], [2.55, 3.04, 6.94], [4.29, 3.78, 7.29], [6.07, 4.42, 7.34], [3.2, 0.27, 7.34], [2.7, 6.55, 7.76], [0.54, 2.02, 8.2], [3.96, 5.46, 8.31], [5.9, 6.15, 8.49], [2.56, 1.68, 8.46], [4.33, 2.67, 8.95], [1.45, 6.85, 9.08], [5.74, 1.67, 9.28], [5.25, 0.05, 9.53], [1.73, 4.05, 9.43], [3.77, 4.41, 10.02], [5.75, 5.1, 10.27], [2.49, 1.11, 10.57], [0.5, 4.01, 10.69], [1.96, 7.21, 10.74], [6.37, 2.36, 10.88], [3.24, 6.09, 11.13], [5.23, 6.8, 11.33], [0.62, 7.35, 11.78], [3.63, 3.45, 11.74], [3.27, 1.82, 12.02], [1.03, 4.45, 12.35], [4.48, 0.65, 12.49], [6.46, 1.31, 12.73], [3.06, 4.98, 12.9], [5.03, 5.64, 13.13], [1.97, 1.84, 13.28], [6.24, 4.48, 13.6], [5.79, 2.84, 13.85], [2.57, 6.67, 13.89], [4.47, 7.27, 14.26], [6.27, 0.19, 14.49], [3.16, 3.95, 14.8], [1.21, 6.83, 14.91], [2.46, 2.29, 14.96], [0.51, 5.17, 15.07], [3.74, 1.18, 15.38], [5.72, 1.84, 15.61], [1.1, 2.45, 15.98], [4.4, 6.27, 16.02], [3.96, 4.64, 16.27], [1.71, 7.28, 16.59], [5.17, 3.48, 16.74], [0.62, 4.13, 16.97], [3.55, 0.06, 17.14], [5.52, 0.72, 17.38], [2.65, 4.66, 17.52], [0.41, 7.3, 17.85], [6.48, 5.67, 18.09], [3.06, 1.75, 18.13], [4.96, 2.35, 18.51], [0.43, 3.02, 18.74], [3.85, 6.77, 19.04], [1.71, 1.91, 19.16], [3.15, 5.11, 19.2], [1.0, 0.25, 19.32], [4.42, 4.0, 19.62], [6.41, 4.67, 19.85], [1.79, 5.27, 20.23], [4.89, 1.35, 20.27], [4.64, 7.46, 20.52], [2.2, 2.36, 20.84], [5.85, 6.3, 20.98], [1.31, 6.96, 21.22], [4.23, 2.89, 21.39], [6.21, 3.54, 21.63], [3.33, 7.49, 21.77], [0.91, 2.41, 22.11], [0.56, 0.77, 22.38], [3.76, 4.59, 22.34], [5.66, 5.15, 22.78], [1.14, 5.87, 22.99], [4.34, 1.82, 23.23], [2.43, 4.76, 23.4], [3.68, 0.19, 23.42], [1.69, 3.12, 23.56], [5.14, 6.83, 23.83], [0.57, 7.56, 24.11], [2.42, 0.17, 24.67], [5.47, 4.14, 24.57], [4.97, 2.52, 24.84], [2.93, 5.13, 25.06], [6.37, 1.53, 25.2], [1.6, 2.54, 25.62], [5.04, 5.76, 25.64], [0.42, 6.53, 25.81], [3.61, 2.2, 25.88], [1.65, 5.42, 26.35], [1.01, 3.93, 26.77], [4.79, 7.49, 26.6], [6.36, 0.48, 26.95], [1.67, 1.22, 27.23], [2.99, 0.32, 26.53], [2.61, 6.45, 27.36], [1.99, 5.82, 54.64], [1.83, 1.6, 54.63], [6.4, 5.66, 53.69], [6.23, 1.71, 53.7], [5.08, 7.58, 53.84], [2.81, 7.57, 53.45], [2.59, 3.68, 53.19], [5.31, 3.72, 53.01], [2.26, 7.58, 51.2], [6.11, 7.55, 51.29], [6.0, 3.69, 50.85], [1.76, 3.71, 50.68], [2.83, 5.67, 49.88], [2.76, 1.71, 49.89], [5.2, 5.48, 49.73], [5.12, 1.92, 49.74], [1.96, 5.8, 47.63], [1.84, 1.61, 47.65], [6.11, 5.59, 47.49], [6.0, 1.79, 47.49], [5.12, 7.58, 46.66], [2.83, 7.56, 46.47], [2.78, 3.67, 46.24], [5.42, 3.71, 46.2], [2.26, 7.58, 44.25], [6.14, 7.54, 44.21], [6.0, 3.69, 43.97], [1.76, 3.71, 43.78], [2.83, 5.67, 42.95], [2.76, 1.71, 42.96], [5.2, 5.48, 42.8], [5.12, 1.92, 42.81], [1.96, 5.8, 40.7], [1.84, 1.61, 40.72], [6.11, 5.59, 40.56], [6.0, 1.79, 40.56], [5.12, 7.58, 39.73], [2.83, 7.56, 39.54], [2.78, 3.67, 39.31], [5.42, 3.71, 39.26], [2.26, 7.58, 37.32], [6.14, 7.54, 37.28], [6.0, 3.69, 37.04], [1.76, 3.71, 36.85], [2.83, 5.67, 36.02], [2.76, 1.71, 36.03], [5.2, 5.48, 35.87], [5.12, 1.92, 35.88], [1.96, 5.8, 33.77], [1.84, 1.61, 33.79], [6.11, 5.55, 33.62], [5.99, 1.8, 33.63], [5.11, 7.57, 32.83], [2.83, 7.57, 32.63], [2.75, 3.66, 32.34], [5.42, 3.69, 32.28], [2.18, 7.62, 30.44], [6.02, 7.42, 30.39], [6.05, 3.64, 30.07], [1.82, 3.73, 29.87], [3.0, 5.71, 29.36], [2.74, 1.72, 29.09], [5.26, 5.39, 28.85], [5.12, 1.85, 28.95]], "largest_force_eV_per_A": 0.063}, "notes_on_the_results": {"warnings": ["MgGeO₃'s bare levels, and so the dipole, are those of its partly filled plane, and may be far from a real surface's. So may the line-up, where the crystals hardly bond.", "The joined cell has rearranged, moving an atom of Ge in MgGeO₃ by 1.2 Å, and another search could end elsewhere."]}, "run_times": ["structure search with the learned potential PET-MAD and D3 (164 atoms): 662 s on 16 vCPUs (AMD EPYC).", "r²SCAN+rVV10 potentials and edges of a bulk crystal in our DFT code, 2 runs (16 to 20 atoms): 7 to 11 s each on 16 vCPUs (AMD EPYC).", "HSE06 band edges of a bulk crystal in our DFT code, 2 runs (16 to 20 atoms): 10 to 12 s each on 16 vCPUs (AMD EPYC).", "r²SCAN+rVV10 relaxation of a slab in our DFT code, 3 runs (64 to 164 atoms): 78 to 1,425 s each on 16 vCPUs (AMD EPYC).", "r²SCAN+rVV10 single point of a slab in our DFT code, 3 runs (64 to 164 atoms): 56 to 400 s each on 16 vCPUs (AMD EPYC)."]}